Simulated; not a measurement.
{"formula": "V7Ir6", "space_group": "R-3m", "property": "magnetic ground state among collinear orders", "method": {"name": "r²SCAN", "program": "dft", "known_error": "On metals of V to Ni other than oxides and halides in our tests, it told rightly whether a magnet has a net moment or is an antiferromagnet in 82 of 96, made strong magnets' net moments 14% too large on average, and gave moments to 13 of 22 that have no magnetic order. Its competing phases and elements may have used any of our builds. Put on one zero, their energies agreed within 0.13 meV per atom in nine of ten, but about one magnetic run in fifty ended in another state."}, "notes": ["The moments are spins alone, and a site's is that within a sphere whose radius is about 0.4 of its atom's shortest bond.", "A label such as V1 counts that element's sites, in the structure's order.", "The values with spin–orbit coupling rest on a further run, with no atom moved and the spins started along c. All the others leave it out.", "Plain r²SCAN's moments in the antiferromagnetic metals that we tested were about right where the measured ones are large, but 1 to 2 μB too high where those are about 2 μB or less. Plain r²SCAN also gives moments, small or large, to many metals that have no magnetic order.", "r²SCAN's large moments on V made several metals' volumes over 5% too large in our tests."], "caution": "Some of these results are doubtful; see the notes after them.", "structure": {"cell": {"a": 5.15, "c": 24.653}, "sites": [["V", "3a", 0, 0, 0], ["V", "6c", 0, 0, 0.1632], ["V", "6c", 0, 0, 0.3549], ["V", "6c", 0, 0, 0.4566], ["Ir", "18h", 0.1635, 0.8365, 0.7461]], "relaxed_in": "r²SCAN", "starting_structure": "a guess, made by putting other elements into a known structure and scaling its cell"}, "values": {"magnetic_order": "antiferromagnetic", "kind_of_order_is_decided_in_this_method": true, "net_moment_μB_per_formula_unit": 0.0, "site_moments_μB": {"V1": [0.15, -0.15], "V2": [0.05, -0.05], "V3": [1.64, -1.64], "V4": [0.15, -0.15]}, "with_spin_orbit": {"sizes_of_spin_moments_μB": {"V": {"from": 0.11, "to": 1.63}}}, "without_it_on_the_same_k_points": {"sizes_of_spin_moments_μB": {"V": {"from": 0.09, "to": 1.63}}}, "list_of_orders": [{"order": "the ground state's order (spins opposed in 2/3 of the V3–V3 pairs at 3.17 Å and none at 7.11 Å)", "energy_meV_per_magnetic_atom": -18.4}, {"order": "parallel spins on V3 with V2 opposed", "energy_meV_per_magnetic_atom": 0}, {"order": "spins opposed in 2/3 of the V3–V3 pairs at 3.17 Å and all at 7.11 Å", "energy_meV_per_magnetic_atom": 24}, {"order": "spins opposed in all of the V2–V2 pairs at 2.98 Å, none of the V3–V3 pairs at 3.17 Å, none of the V2–V3 pairs at 4.57 Å and all of the V3–V3 pairs at 7.11 Å", "energy_meV_per_magnetic_atom": 33}]}, "ground_state": {"method": "r²SCAN", "program": "dft", "energy_above_hull_meV_per_atom": 258}, "notes_on_the_results": {"notes": ["By their coarse meshes of k-points, the list's energies can be several meV off.", "Spins are opposed in 2/3 of the V3–V3 pairs at 3.16 Å. The spins form alternating (110) layers, 2.6 Å apart.", "This is the lowest state found from 36 collinear starts. The list's distances and energies, per magnetic atom, are from rougher runs with fewer k-points, on the structure relaxed from parallel spins. With the two compared states relaxed and with the full k-points, this state lies 22 meV per magnetic atom below the state whose large V spins are parallel. The list leaves out further states, from +38 up. The atoms that count as magnetic here are 2/7 of the V.", "In its magnetic order, a distortion shifts atoms by up to 0.02 Å, which is averaged out in the structure that is given."]}}